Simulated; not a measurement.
{"formula": "Ba3AgSbO6", "space_group": "R-3c", "property": "effective masses", "method": {"name": "r²SCAN without spin–orbit coupling or phonons, as the bare bands' conductivity masses, averaged over each edge's carriers at 300 K", "program": "The DFT code and BoltzTraP2 26.3.1", "known_error": "We have no test on bands as narrow as its holes', whose masses depend strongly on the functional, and whose real carriers often hop as small polarons, while in our tests the electrons' masses of 12 semiconductors were 8% off HSE06's."}, "notes": ["A carrier's mass is the harmonic mean over directions.", "The distance to the next band is the least at one k-point, among the states within 0.1 eV of the edge.", "Coordinates of k are in the reciprocal axes of the conventional cell.", "The remaining notes are on the crystal's structure and ground state.", "r²SCAN puts Cu's and Ag's filled d levels too high, so such a compound's gap is typically 0.8 to 1.5 eV too narrow, and can close."], "values": {"electron_mass_mₑ": 0.41, "electron_masses_by_direction_mₑ": {"in the ab plane": 0.47, "along c": 0.32}, "electron_density_of_states_mass_mₑ": 0.41, "effective_density_of_conduction_states_at_300_K_per_cm3": 6.5e+18, "conduction_bottom_at": "Γ", "distance_to_the_next_conduction_band_eV": 1.11, "hole_mass_mₑ": 3.1, "hole_masses_by_direction_mₑ": {"in the ab plane": 5.5, "along c": 1.6}, "hole_density_of_states_mass_mₑ": 8.0, "effective_density_of_valence_states_at_300_K_per_cm3": 5.6e+20, "valence_top_at": "zone-boundary point k = (0.5, 0.5, 0)", "distance_to_the_next_valence_band_eV": 0.0}, "structure": {"cell": {"a": 10.209, "c": 12.312}, "sites": [["Ag", "6a", 0, 0, 0.25], ["Ba", "18e", 0.3474, 0, 0.25], ["Sb", "6b", 0, 0, 0], ["O", "36f", 0.0161, 0.1686, 0.4051]], "relaxed_in": "r²SCAN", "starting_structure": "a guess, made by putting other elements into another crystal's structure, and relaxing or resizing it with learned potentials"}, "ground_state": {"method": "r²SCAN", "program": "dft", "energy_above_hull_meV_per_atom": 0, "magnetic_order": "none"}, "run_times": {"this_property": ["r²SCAN single point with band energies, 6 runs (22 atoms, 32 k-points): from 9 s (bands at 23 k-points) to 41 s (bands at 320 k-points) on 16 vCPUs (AMD EPYC), summing to 2.7 min.", "BoltzTraP2, band interpolation and Boltzmann transport (22 atoms, 5 bands, 519 irreducible k-points): 10 s on 4 vCPUs (AMD EPYC).", "Together these used 43 vCPU-minutes."]}}